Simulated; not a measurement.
{"series": "Core-level shifts of the host's atoms around a guest on a site of O next to Cl on a site of O in cuprite Cu₂O", "what_changes": "the guest and the charge, and with them at times the shape or the kind of site", "about": "These values are gathered from the members' own records, and the series may have further members that aren't given here. A pair of members is compared in the methods that have both. The methods disagree on it if two put it in opposite orders, each by more than any stated margin, and it's otherwise too close to tell if one is within that margin. Signs are counted likewise. A percentage is null where the mean size is within the margin. Agreement between methods doesn't show that they're right.", "quantities": [{"quantity": "the Cu 2p shift of the defect's own Cu, or else of the one whose bonds it changes most, or if our count of bonds finds none, of the one within 5.5 Å that has the largest initial-state shift, against its own site in the perfect crystal (or, if it's on none, the mean of the sites), in eV", "methods_and_checks": ["Each is a ΔSCF shift in VASP, with a whole core hole, on r²SCAN's structure in a cell of 120 sites, and is positive for a higher binding energy. A small v is a vacancy. This method missed its lab check: r²SCAN's shifts of hosts' atoms were a mean 56% off those measured for the same bonds at surfaces, at interfaces and in films, mostly too large at charged defects and too small at neutral ones, and its shifts of guests were 89% off. That of Si–H in silicon had the wrong sign, and no metal's line was checked."], "members": [{"member": "Cl_O–Cl_O(-2)", "note": "The Cu is bonded to the defect's own Cu, and has 1 O at 2.09 Å and 6 Cu at 2.41 to 2.69 Å.", "r²SCAN": -1.12, "HSE06": -1.2, "PBEsol": -1.07}, {"member": "Cl_O–Cl_O(0)", "note": "The Cu is part of the defect itself, on no site of Cu's own or sharing one, and has 1 O at 2.03 Å, 1 Cl at 2.22 Å and 4 Cu at 2.41 to 2.49 Å. Another Cu's initial-state shift in r²SCAN is the other way, -0.51 eV against this one's +0.07.", "r²SCAN": 0.1, "HSE06": 0.16, "PBEsol": 0.1}], "agreement": {"margin": 0.1, "all methods": {"on_each_member's_sign": {"agree": 1, "disagree": 0, "too_close_to_tell": 1}, "on_each_pair's_order": {"agree": 1, "disagree": 0}}, "HSE06 against r²SCAN": {"on_each_member's_sign": {"agree": 1, "disagree": 0, "too_close_to_tell": 1}, "on_each_pair's_order": {"agree": 1, "disagree": 0}, "mean_difference": -0.01, "mean_absolute_difference_as_percent_of_the_mean_size": 11.5, "mean_absolute_difference_in_changes_between_members_as_percent_of_their_mean_size": 11.5}, "PBEsol against r²SCAN": {"on_each_member's_sign": {"agree": 1, "disagree": 0, "too_close_to_tell": 1}, "on_each_pair's_order": {"agree": 1, "disagree": 0}, "mean_difference": 0.025, "mean_absolute_difference_as_percent_of_the_mean_size": 4.1, "mean_absolute_difference_in_changes_between_members_as_percent_of_their_mean_size": 4.1}}}]}